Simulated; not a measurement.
{"formula": "Cs2LiPS4", "space_group": "P-1", "property": "effective masses", "method": {"name": "r²SCAN+rVV10 without spin–orbit coupling or phonons, as the bare bands' conductivity masses, averaged over each edge's carriers at 300 K", "program": "The DFT code and BoltzTraP2 26.3.1", "known_error": "We have no test on bands as narrow as its holes', whose masses depend strongly on the functional, and whose real carriers often hop as small polarons, while in our tests the electrons' masses of 12 semiconductors were 8% off HSE06's."}, "notes": ["A carrier's mass is the harmonic mean over directions.", "The distance to the next band is the least at one k-point, among the states within 0.1 eV of the edge.", "Coordinates of k are in the reciprocal axes of the conventional cell.", "The remaining notes are on the crystal's structure and ground state.", "The gap in r²SCAN+rVV10 is typically 20 to 30% too narrow, by our tests."], "caution": "The crystal's structure or ground state is in some doubt; see the notes after the results.", "values": {"electron_mass_mₑ": 1.3, "electron_masses_by_direction_mₑ": {"at 12° from b": 0.65, "at 9° from c": 1.6, "at 8° from the normal to the bc plane": 5.2}, "electron_density_of_states_mass_mₑ": 2.5, "effective_density_of_conduction_states_at_300_K_per_cm3": 1e+20, "conduction_bottom_at": "Γ", "distance_to_the_next_conduction_band_eV": 0.05, "hole_mass_mₑ": 3.7, "hole_masses_by_direction_mₑ": {"at 26° from a": 2.4, "at 10° from [11−1]": 3.5, "at 23° from b": 10}, "hole_density_of_states_mass_mₑ": 8.4, "effective_density_of_valence_states_at_300_K_per_cm3": 6.1e+20, "valence_top_at": "near k = (0.07, −0.12, 0.08)", "distance_to_the_next_valence_band_eV": 0.01}, "structure": {"cell": {"a": 6.567, "b": 7.124, "c": 10.581, "alpha": 73.92, "beta": 76.12, "gamma": 71.34}, "sites": [["Cs", "2i", 0.2125, 0.2554, 0.09], ["Cs", "2i", 0.2759, 0.0003, 0.697], ["Li", "2i", 0.1612, 0.5618, 0.5574], ["P", "2i", 0.351, 0.6326, 0.272], ["S", "2i", 0.2402, 0.3823, 0.3776], ["S", "2i", 0.2406, 0.8464, 0.3868], ["S", "2i", 0.2419, 0.7478, 0.094], ["S", "2i", 0.3142, 0.4581, 0.7593]], "relaxed_in": "r²SCAN+rVV10", "starting_structure": "a guess, made by putting other elements into another crystal's structure, and relaxing or resizing it with learned potentials"}, "ground_state": {"method": "r²SCAN+rVV10", "program": "dft", "energy_above_hull_meV_per_atom": 14, "magnetic_order": "none"}, "notes_on_the_results": {"notes": ["The valence band comes within 0.02 eV of its top at Γ too.", "The remaining notes are on the crystal's structure and ground state.", "The crystal lies 14 meV per atom above another structure of this formula, one from our own calculations in space group C2/c."]}, "run_times": {"this_property": ["r²SCAN+rVV10 single point with band energies, 5 runs (16 atoms, 24 k-points): from 15 s (bands at 71 k-points) to 40 s (bands at 320 k-points) on 16 vCPUs (Intel Xeon), summing to 1.9 min.", "r²SCAN+rVV10 single point with band energies (16 atoms, 24 k-points, bands at 2 k-points): 20 s on 4 vCPUs (Intel Xeon).", "BoltzTraP2, band interpolation and Boltzmann transport (16 atoms, 8 bands, 602 irreducible k-points): 10 s on 4 vCPUs (AMD EPYC).", "Together these used 33 vCPU-minutes."]}}